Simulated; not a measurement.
{"reaction": "Rh(MeCp)(chd) + O → Rh(cyclo[C(CH2)CHCHCHCH])(chd) + OH", "what": "Abstraction in the gas: O takes H from C.", "abbreviations": {"MeCp": "methylcyclopentadienyl, C6H7", "chd": "1,3-cyclohexadiene, C6H8"}, "about": "One reaction of two uncharged molecules in the gas. The first is a precursor for atomic layer or chemical vapour deposition, a fragment of one or the product of its earlier exchanges, and the other a co-reactant, etchant, by-product or radical that it may meet. Such reactions run where doses overlap, and are only analogues of those on a surface. The reaction was listed by rule, so the same pair may react faster in another way, and its molecules may never have been made. Each is taken as a monomer, though some, such as BH3 and many of Al's, dimerise. Formulas show which atoms are joined, and no multiple bonds.", "method": {"program": "PySCF 2.15.1, in Gaussian basis sets with density fitting. Elements beyond Kr have scalar-relativistic core potentials, and lighter ones no relativity.", "search": "The learned potential OrbMol-v2 searched each molecule's shapes, conformers and spins. It sought the path from random guesses with the bonds half made, and by drawing the free molecules together, and followed each saddle down on both sides. Isomers of one complex are taken to interconvert freely.", "structures": "The lowest few forms of each molecule and the lowest path's saddles were relaxed in ωB97X-D3(BJ), in def2-TZVP with def2-SVP on C and H. So were that path's intermediates, and the reactants' complex and the deepest one where the potential binds them by over 34 kJ/mol, in one whole spin. That functional also gave the harmonic vibrations (by finite differences), the dipoles, the Mayer bond orders and the Hirshfeld charges, whose free atoms are spherical, spin-restricted Hartree–Fock ones.", "energies": "Single points on those structures in def2-TZVPD, with no counterpoise correction. ωB97M-V is the main method, and each molecule has the spin that is lowest in it. Open shells are unrestricted, and so is a singlet saddle, pair's complex or molecule with a partly filled d shell, where ωB97X-D3(BJ) finds that lower. Those states were tested for stability only in that functional, from which the others start. The d⁰ molecules of Cr, Ru and Os were tested too, unless a doubt says otherwise, but are taken as open shells only where all four functionals prefer that by 8 kJ/mol or more, since exact exchange favours it. Other singlet molecules are restricted and untested. r²SCAN has no exact exchange, and usually puts barriers too low. Spin–orbit coupling is left out, but for the levels of free O, OH and halogen atoms, which are from separate first-order PBE0 runs in our DFT code.", "thermal_terms": "Ideal gases at 1 bar, of rigid rotors with unscaled harmonic vibrations, each in one conformer. The entropy of modes under about 100 cm⁻¹ is damped by Grimme's formula. All the methods share these terms.", "rates": "Transition-state theory from the free reactants over each saddle, with Eckart's tunnelling. That is in series with their meeting, as hard spheres 5 Å across, and with the products' parting, by detailed balance with such a meeting (or for a single product, with its falling apart at kT/h). They're forward rates, in the limit of high pressure, with any complex in a steady state. An error of 10 kJ/mol changes one eightfold at 300 °C. The shared entropies' error can be tenfold too, and isn't in the spread."}, "known_errors": ["Against measurements on small molecules, ωB97M-V missed three of our five marks. Its reaction enthalpies are off by 7 kJ/mol on average (8%) in 27 cases with no transition metal, which passed, and by 20 (24%) in 14 with one, which missed. Its 16 rates of abstraction are off threefold on average, which passed. Its 12 other rates are off twentyfold, and their changes between like cases by 106%, which missed. The worst are its only two of transition metals: Ti(NMe2)4 with NH3 is ten million times too slow, for no known reason, and Fe(CO)4 with H2, which changes spin, 20,000 times too fast. Its 20 activation energies are off by 7 kJ/mol (42%), which missed. In that order CCSD(T), which lacks that Ti case, is off by 6%, 16%, elevenfold, eightfold and 21%. Four more cases have no calculated rate. Nearly all the rates are of silanes and germanes, and none is of Mo, W, Ru, Rh or Ir, nor of an exchange between centres, a silylation, an addition to an oxo or a transfer of O.", "In 47 random cases with a rate, most of them small, a separate search from other random starts gave one over ten times higher in 1 (2%), by 300,000 times, and over ten times lower in 2.", "DFT refines only the potential's lowest saddle for a stage, unless that fails. "], "molecules": {"Rh(MeCp)(chd)": {"spin": "singlet", "reacting_bonds": ["C–H 1.10 Å, order 0.96"], "charges_e": ["Rh +0.33", "C -0.11"], "dipole_D": 0.48, "symmetry_number": 1}, "O": {"spin": "triplet", "dipole_D": 0.0, "symmetry_number": 1}, "Rh(cyclo[C(CH2)CHCHCHCH])(chd)": {"spin": "doublet", "charges_e": ["Rh +0.33"], "dipole_D": 0.51, "symmetry_number": 1}, "OH": {"spin": "doublet", "reacting_bonds": ["O–H 0.98 Å, order 0.99"], "charges_e": ["O -0.17"], "dipole_D": 1.75, "symmetry_number": 1}}, "reaction_enthalpy_at_298_K_kJ_mol": {"ωB97M-V": -45.7, "PW6B95-D3(BJ)": -52.9, "PBE0-D3(BJ)": -55.2, "r²SCAN-D4": -75.0, "range": "29.3 kJ/mol, 51% of their mean size", "signs": "agree"}, "of_which_zero_point_kJ_mol": -14.3, "reaction_entropy_at_298_K_J_mol_K": 24.8, "ωB97M-V_reaction_free_energy_at_1_bar_kJ_mol": {"100 °C": -55.0, "200 °C": -57.7, "300 °C": -60.6, "400 °C": -63.5}, "paths": [{"whole_spin": "triplet", "tries": 312, "path": "The lowest found. A lower one may exist.", "stages": [{"saddle_between": "the reactants' complex and the products' complex, by descents on the potential, whose saddle is like this one", "imaginary_mode_cm-1": "2268i", "enthalpy_over_the_free_reactants_at_298_K_kJ_mol": {"ωB97M-V": -83.9, "PW6B95-D3(BJ)": -92.3, "PBE0-D3(BJ)": -98.3, "r²SCAN-D4": -149.2, "range": "65.3 kJ/mol, 62% of their mean size", "signs": "agree"}, "of_which_zero_point_kJ_mol": -12.1, "entropy_at_298_K_J_mol_K": -131.9, "parting": ["C–H 1.36 Å, order 0.54"], "forming": ["O–H 1.22 Å, order 0.48"], "other_bonds_between_the_two": ["Rh–O 1.90 Å, order 0.91"], "charge_on_the_first_reactants_atoms_e": 0.32, "spin_on_them": 1.34, "structure_Å": "Rh 0.00 0.00 0.00; C 0.32 -1.62 2.43; H 1.27 -2.09 2.70; H -0.52 -1.93 3.07; H 0.02 -2.12 1.20; C 0.38 -0.18 2.12; C -0.76 0.70 2.01; H -1.77 0.47 2.34; C -0.35 1.86 1.31; H -0.98 2.71 1.06; C 1.06 1.75 1.03; H 1.67 2.49 0.52; C 1.52 0.52 1.57; H 2.54 0.13 1.52; C 0.45 0.02 -2.12; H 0.81 -1.00 -2.29; C 1.33 1.13 -2.56; H 2.35 0.89 -2.85; C 0.88 2.39 -2.63; H 1.55 3.20 -2.96; C -0.51 2.76 -2.18; H -0.88 3.63 -2.74; H -0.45 3.09 -1.12; C -1.50 1.60 -2.31; H -2.41 1.80 -1.71; H -1.83 1.52 -3.36; C -0.92 0.25 -1.94; H -1.60 -0.61 -2.00; O -0.17 -1.89 0.02"}], "lowest_complexes_found": [{"what": "the reactants' complex", "enthalpy_over_the_free_reactants_at_298_K_kJ_mol": {"ωB97M-V": -174.8, "PW6B95-D3(BJ)": -181.4, "PBE0-D3(BJ)": -182.7, "r²SCAN-D4": -229.6, "range": "54.8 kJ/mol, 29% of their mean size", "signs": "agree"}, "entropy_at_298_K_J_mol_K": -115.6, "parting": ["C–H 1.10 Å, order 0.96"], "forming": ["O–H 3.10 Å, order 0.00"], "other_bonds_between_the_two": ["Rh–O 1.77 Å, order 1.36"], "charge_on_the_first_reactants_atoms_e": 0.32, "spin_on_them": 1.04}, {"what": "the products' complex", "enthalpy_over_the_free_reactants_at_298_K_kJ_mol": {"ωB97M-V": -194.2, "PW6B95-D3(BJ)": -193.3, "PBE0-D3(BJ)": -193.0, "r²SCAN-D4": -230.6, "range": "37.6 kJ/mol, 19% of their mean size", "signs": "agree"}, "entropy_at_298_K_J_mol_K": -118.6, "parting": ["C–H 2.99 Å, order 0.00"], "forming": ["O–H 0.96 Å, order 0.96"], "other_bonds_between_the_two": ["Rh–O 1.94 Å, order 0.85"], "charge_on_the_first_reactants_atoms_e": 0.41, "spin_on_them": 1.85}]}], "rates": {"°C": [100, 200, 300, 400], "log10_rate_constant_cm3_per_molecule_and_s": {"ωB97M-V": [-9.2, -9.2, -9.2, -9.1], "PW6B95-D3(BJ)": [-9.2, -9.2, -9.2, -9.1], "PBE0-D3(BJ)": [-9.2, -9.2, -9.2, -9.1], "r²SCAN-D4": [-9.2, -9.2, -9.2, -9.1], "range": [0.0, 0.0, 0.0, 0.0]}, "ωB97M-V_log10_chance_per_collision": [0.0, 0.0, 0.0, 0.0], "ωB97M-V_limited_at_300_°C_by": "the reactants' meeting, so this is only a ceiling, and the need to line up can make the real rate far lower", "ωB97M-V_tunnelling_factor_at_the_highest_saddle": [1.0, 1.0, 1.0, 1.0]}, "doubts": ["Some of these results are doubtful; see the notes after them."], "notes_on_the_results": {"doubts": ["Only one of the two searches found the lowest saddle, and it found no other near it. So this pair's saddles are easily missed, and a far lower one may exist.", "Its highest saddle lies below the free reactants in electronic energy, where transition-state theory overstates the rate. No barrier was sought on the way into the complex before it.", "At 100 °C and 1 bar a complex's free energy in ωB97M-V is 95 kJ/mol under both the free reactants' and the products'. So once collisions have cooled it the pair can be held there, and the products may come far more slowly than this rate, which counts only free reactants."]}, "run_times": ["search over shapes, conformers and spins, with the learned potential OrbMol-v2, 2 runs (27 to 28 atoms): 133 to 198 s each on 16 vCPUs (AMD EPYC).", "ωB97X-D3(BJ) relaxations and vibrations, and single points in four functionals, in PySCF, 2 runs (27 to 28 atoms): 5,480 to 8,157 s each on 8 vCPUs (AMD EPYC, Intel Xeon).", "ωB97X-D3(BJ) relaxations and vibrations, and single points in four functionals, in PySCF, 2 runs (1 to 2 atoms): 5 to 7 s each on 4 vCPUs (AMD EPYC).", "search over shapes, conformers and spins, with the learned potential OrbMol-v2 (2 atoms): 9 s on 4 vCPUs (Intel Xeon).", "search for a reaction's path, with the learned potential OrbMol-v2, 2 runs (29 atoms): 2,021 to 2,187 s each on 16 vCPUs (AMD EPYC).", "ωB97X-D3(BJ) saddle search and vibrations, and single points in four functionals, in PySCF (29 atoms): 4,997 s on 16 vCPUs (Intel Xeon).", "ωB97X-D3(BJ) relaxation of a complex, its vibrations, and single points in four functionals, in PySCF, 2 runs (29 atoms): 3,941 to 4,186 s each on 16 vCPUs (AMD EPYC)."]}